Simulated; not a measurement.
{"reaction": "Pt(CH3)3Cp + HBr → Pt(CH3)3Br + CpH", "what": "Protolysis in the gas: the Br of HBr takes the place of Cp on Pt, and that leaves with its H.", "abbreviations": {"CpH": "cyclopentadiene, C5H6", "Cp": "cyclopentadienyl, C5H5"}, "about": "One reaction of two uncharged molecules in the gas. The first is a precursor for atomic layer or chemical vapour deposition, a fragment of one or the product of its earlier exchanges, and the other a co-reactant, etchant, by-product or radical that it may meet. Such reactions run where doses overlap, and are only analogues of those on a surface. The reaction was listed by rule, so the same pair may react faster in another way, and its molecules may never have been made. Each is taken as a monomer, though some, such as BH3 and many of Al's, dimerise. Formulas show which atoms are joined, and no multiple bonds.", "method": {"program": "PySCF 2.15.1, in Gaussian basis sets with density fitting. Elements beyond Kr have scalar-relativistic core potentials, and lighter ones no relativity.", "search": "The learned potential OrbMol-v2 searched each molecule's shapes, conformers and spins. It sought the path from random guesses with the bonds half made, and by drawing the free molecules together, and followed each saddle down on both sides. Isomers of one complex are taken to interconvert freely.", "structures": "The lowest few forms of each molecule and the lowest path's saddles were relaxed in ωB97X-D3(BJ), in def2-TZVP with def2-SVP on C and H. So were that path's intermediates, and the reactants' complex and the deepest one where the potential binds them by over 34 kJ/mol, in one whole spin. That functional also gave the harmonic vibrations (by finite differences), the dipoles, the Mayer bond orders and the Hirshfeld charges, whose free atoms are spherical, spin-restricted Hartree–Fock ones.", "energies": "Single points on those structures in def2-TZVPD, with no counterpoise correction. ωB97M-V is the main method, and each molecule has the spin that is lowest in it. Open shells are unrestricted, and so is a singlet saddle, pair's complex or molecule with a partly filled d shell, where ωB97X-D3(BJ) finds that lower. Those states were tested for stability only in that functional, from which the others start. The d⁰ molecules of Cr, Ru and Os were tested too, unless a doubt says otherwise, but are taken as open shells only where all four functionals prefer that by 8 kJ/mol or more, since exact exchange favours it. Other singlet molecules are restricted and untested. r²SCAN has no exact exchange, and usually puts barriers too low. Spin–orbit coupling is left out, but for the levels of free O, OH and halogen atoms, which are from separate first-order PBE0 runs in our DFT code.", "thermal_terms": "Ideal gases at 1 bar, of rigid rotors with unscaled harmonic vibrations, each in one conformer. The entropy of modes under about 100 cm⁻¹ is damped by Grimme's formula. All the methods share these terms.", "rates": "Transition-state theory from the free reactants over each saddle, with Eckart's tunnelling. That is in series with their meeting, as hard spheres 5 Å across, and with the products' parting, by detailed balance with such a meeting (or for a single product, with its falling apart at kT/h). They're forward rates, in the limit of high pressure, with any complex in a steady state. An error of 10 kJ/mol changes one eightfold at 300 °C. The shared entropies' error can be tenfold too, and isn't in the spread."}, "known_errors": ["Against measurements on small molecules, ωB97M-V missed three of our five marks. Its reaction enthalpies are off by 7 kJ/mol on average (8%) in 27 cases with no transition metal, which passed, and by 20 (24%) in 14 with one, which missed. Its 16 rates of abstraction are off threefold on average, which passed. Its 12 other rates are off twentyfold, and their changes between like cases by 106%, which missed. The worst are its only two of transition metals: Ti(NMe2)4 with NH3 is ten million times too slow, for no known reason, and Fe(CO)4 with H2, which changes spin, 20,000 times too fast. Its 20 activation energies are off by 7 kJ/mol (42%), which missed. In that order CCSD(T), which lacks that Ti case, is off by 6%, 16%, elevenfold, eightfold and 21%. Four more cases have no calculated rate. Nearly all the rates are of silanes and germanes, and none is of Mo, W, Ru, Rh or Ir, nor of an exchange between centres, a silylation, an addition to an oxo or a transfer of O.", "In 47 random cases with a rate, most of them small, a separate search from other random starts gave one over ten times higher in 1 (2%), by 300,000 times, and over ten times lower in 2.", "DFT refines only the potential's lowest saddle for a stage, unless that fails. "], "molecules": {"Pt(CH3)3Cp": {"spin": "singlet", "reacting_bonds": ["Pt–C 2.32 Å, order 0.29; summed over that group's 5 donor atoms, 1.37"], "charges_e": ["Pt +0.49"], "dipole_D": 1.34, "symmetry_number": 1}, "HBr": {"spin": "singlet", "reacting_bonds": ["H–Br 1.42 Å, order 0.99"], "dipole_D": 0.95, "symmetry_number": 1}, "Pt(CH3)3Br": {"spin": "singlet", "reacting_bonds": ["Pt–Br 2.46 Å, order 0.74"], "charges_e": ["Pt +0.49"], "dipole_D": 4.52, "symmetry_number": 1}, "CpH": {"spin": "singlet", "reacting_bonds": ["H–C 1.11 Å, order 0.92"], "dipole_D": 0.49, "symmetry_number": 2}}, "reaction_enthalpy_at_298_K_kJ_mol": {"ωB97M-V": 27.6, "PW6B95-D3(BJ)": 22.4, "PBE0-D3(BJ)": 18.9, "r²SCAN-D4": 13.2, "range": "14.4 kJ/mol, 70% of their mean size", "signs": "agree"}, "of_which_zero_point_kJ_mol": 8.0, "reaction_entropy_at_298_K_J_mol_K": 37.0, "ωB97M-V_reaction_free_energy_at_1_bar_kJ_mol": {"100 °C": 13.9, "200 °C": 10.5, "300 °C": 7.4, "400 °C": 4.5}, "paths": [{"whole_spin": "singlet", "tries": 128, "path": "The lowest found. A lower one may exist.", "stages": [{"saddle_between": "the reactants' complex and the products' complex, by descents on the potential, whose saddle is like this one", "imaginary_mode_cm-1": "93i", "enthalpy_over_the_free_reactants_at_298_K_kJ_mol": {"ωB97M-V": 74.4, "PW6B95-D3(BJ)": 64.4, "PBE0-D3(BJ)": 58.4, "r²SCAN-D4": 50.0, "range": "24.4 kJ/mol, 39% of their mean size", "signs": "agree"}, "of_which_zero_point_kJ_mol": 2.7, "entropy_at_298_K_J_mol_K": -153.5, "parting": ["Pt–C 2.33 Å, order 0.31; summed over that group's 5 donor atoms, 0.96", "H–Br 1.45 Å, order 0.85"], "forming": ["Pt–Br 3.16 Å, order 0.19", "H–C 1.92 Å, order 0.09"], "charge_on_the_first_reactants_atoms_e": -0.01, "structure_Å": "Pt 0.00 0.00 0.00; C 0.88 0.98 1.54; H 1.92 1.29 1.33; H 0.87 0.31 2.42; H 0.27 1.87 1.75; C 0.42 1.59 -1.17; H 1.32 2.10 -0.80; H 0.60 1.22 -2.19; H -0.43 2.28 -1.15; C 1.89 -0.70 -0.36; H 2.44 -0.92 0.56; H 2.47 0.01 -0.97; H 1.76 -1.63 -0.94; C -2.61 -1.79 0.19; H -2.91 -2.75 0.61; C -2.75 -0.53 0.82; H -3.12 -0.36 1.83; C -2.31 0.48 -0.08; H -2.46 1.55 0.06; C -1.92 -0.18 -1.31; H -1.70 0.30 -2.26; C -2.06 -1.57 -1.11; H -1.84 -2.35 -1.85; Br 0.18 -2.53 1.89; H -1.11 -2.33 1.26"}], "lowest_complexes_found": [{"what": "the products' complex", "enthalpy_over_the_free_reactants_at_298_K_kJ_mol": {"ωB97M-V": -44.6, "PW6B95-D3(BJ)": -41.9, "PBE0-D3(BJ)": -49.1, "r²SCAN-D4": -55.1, "range": "13.2 kJ/mol, 28% of their mean size", "signs": "agree"}, "entropy_at_298_K_J_mol_K": -149.8, "parting": ["Pt–C 2.50 Å, order 0.24; summed over that group's 5 donor atoms, 0.46", "H–Br 5.21 Å, order 0.00"], "forming": ["Pt–Br 2.51 Å, order 0.66", "H–C 1.10 Å, order 0.92"], "charge_on_the_first_reactants_atoms_e": 0.33}]}], "rates": {"°C": [100, 200, 300, 400], "log10_rate_constant_cm3_per_molecule_and_s": {"ωB97M-V": [-24.8, -22.5, -20.9, -19.7], "PW6B95-D3(BJ)": [-23.4, -21.3, -19.9, -18.9], "PBE0-D3(BJ)": [-22.6, -20.7, -19.4, -18.5], "r²SCAN-D4": [-21.4, -19.8, -18.6, -17.8], "range": [3.4, 2.7, 2.3, 1.9]}, "ωB97M-V_log10_chance_per_collision": [-15.3, -12.9, -11.4, -10.3], "ωB97M-V_limited_at_300_°C_by": "a saddle", "ωB97M-V_tunnelling_factor_at_the_highest_saddle": [1.0, 1.0, 1.0, 1.0]}, "run_times": ["search over shapes, conformers and spins, with the learned potential OrbMol-v2, 4 runs (2 to 23 atoms): 14 to 211 s each on 4 vCPUs (AMD EPYC).", "ωB97X-D3(BJ) relaxations and vibrations, and single points in four functionals, in PySCF, 2 runs (14 to 23 atoms): 366 to 1,538 s each on 8 vCPUs (AMD EPYC).", "ωB97X-D3(BJ) relaxations and vibrations, and single points in four functionals, in PySCF, 2 runs (2 to 11 atoms): 10 to 154 s each on 4 vCPUs (AMD EPYC).", "search for a reaction's path, with the learned potential OrbMol-v2, 2 runs (25 atoms): 1,027 to 1,247 s each on 16 vCPUs (AMD EPYC).", "ωB97X-D3(BJ) saddle search and vibrations, and single points in four functionals, in PySCF (25 atoms): 2,166 s on 8 vCPUs (AMD EPYC).", "ωB97X-D3(BJ) relaxation of a complex, its vibrations, and single points in four functionals, in PySCF (25 atoms): 3,965 s on 8 vCPUs (AMD EPYC)."]}